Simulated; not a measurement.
{"material": "amorphous Mg₅₀Si₄₀Ta₁₀ oxynitride with 35% N", "family": "silicate, aluminate and oxynitride glasses", "design": {"Al": 0, "Mg": 50, "Sr": 0, "La": 0, "Y": 0, "Sc": 0, "Ta": 10, "Ti": 0, "nitrogen": 35}, "nominal_atomic_percent": {"Mg": 21.56, "Si": 17.25, "Ta": 4.31, "O": 36.97, "N": 19.91}, "method": "One small cell of this glass, which a learned potential quenched from the melt. r²SCAN in the DFT code relaxed the atoms without spin, in a cell whose volume the potential had set, and HSE06 was run on the result. A gap lies between a cell's highest filled and lowest empty levels at Γ, so tail and defect states count. The formation energy is from the elements' crystals and O₂ and N₂ molecules, with no correction. The quench is many orders of magnitude faster than any real melt's, and the glass has no hydrogen or pores, so a deposited film may be denser or lighter. This composition may crystallise, unmix or lose nitrogen when it is really melted.", "check_against_measurements": "None of these values has been checked against measurements.", "atoms_in_the_cell": {"Mg": 17, "N": 16, "O": 29, "Si": 13, "Ta": 4}, "shows_crystalline_order": false, "formation_energy_ev_per_atom": -2.205, "r2scan_gap_ev": 2.98, "hse06_gap_ev": 3.912, "relaxation": {"converged": true, "steps": 8, "energy_change_ev": -0.151, "largest_force_left_ev_per_angstrom": 0.053}, "structure_from_the_learned_potential": {"cubic_cell_side_angstrom": 9.849, "positions_angstrom": {"Mg": [[0.687, 5.461, 0.204], [4.669, 8.193, 7.281], [0.823, 5.064, 4.932], [7.053, 1.125, 5.153], [7.376, 0.774, 1.469], [9.018, 2.897, 3.362], [2.849, 8.535, 4.857], [7.133, 6.024, 8.183], [8.285, 8.55, 6.1], [8.861, 3.067, 6.791], [3.644, 1.012, 9.472], [9.815, 0.041, 8.696], [0.948, 1.622, 4.903], [2.73, 5.815, 8.144], [3.009, 3.556, 0.883], [7.856, 5.511, 2.081], [0.708, 8.269, 2.24]], "N": [[2.189, 6.841, 6.223], [2.999, 1.97, 4.934], [2.291, 1.711, 1.125], [7.476, 4.759, 6.414], [2.608, 1.766, 7.765], [9.263, 1.811, 1.621], [1.347, 0.286, 3.208], [5.324, 9.434, 8.935], [8.045, 9.219, 9.538], [3.999, 2.913, 2.752], [9.745, 2.353, 8.631], [4.226, 5.059, 6.775], [4.407, 9.473, 3.672], [6.534, 8.624, 1.845], [9.311, 6.653, 5.706], [3.102, 5.122, 4.162]], "O": [[3.668, 9.602, 6.358], [6.78, 7.848, 7.396], [4.469, 6.851, 2.305], [6.219, 4.113, 1.705], [7.303, 2.359, 0.088], [5.775, 3.852, 4.541], [8.996, 7.186, 1.568], [0.243, 8.767, 7.049], [6.969, 6.442, 4.038], [0.711, 9.429, 0.652], [4.542, 7.256, 5.196], [6.204, 4.308, 8.633], [6.684, 1.909, 3.099], [8.773, 4.776, 3.85], [4.649, 2.687, 0.097], [5.17, 2.035, 6.57], [0.702, 6.479, 8.378], [2.039, 7.358, 3.283], [4.001, 7.053, 9.039], [8.966, 4.37, 0.667], [1.996, 4.155, 9.032], [6.835, 6.733, 0.186], [1.231, 3.376, 3.727], [8.858, 1.984, 5.123], [2.323, 5.399, 1.474], [3.692, 9.39, 1.174], [0.924, 3.681, 6.564], [7.103, 9.1, 4.626], [7.49, 0.428, 7.091]], "Si": [[3.006, 6.18, 2.724], [8.95, 2.78, 0.238], [3.528, 6.017, 5.581], [5.662, 3.184, 3.054], [6.049, 3.422, 0.124], [2.876, 3.396, 3.99], [0.631, 7.168, 6.884], [0.878, 0.934, 1.574], [1.431, 2.964, 8.006], [8.054, 5.696, 5.055], [6.899, 9.326, 8.277], [7.762, 7.969, 0.792], [3.584, 1.374, 6.437]], "Ta": [[4.879, 8.116, 0.501], [5.676, 3.917, 6.509], [3.243, 0.879, 2.804], [5.804, 8.137, 3.67]]}}, "structure_relaxed_by_dft": {"cubic_cell_side_angstrom": 9.849, "positions_angstrom": {"Mg": [[0.69, 5.462, 0.188], [4.627, 8.176, 7.319], [0.824, 5.037, 4.909], [7.015, 1.128, 5.206], [7.358, 0.768, 1.465], [9.005, 2.866, 3.366], [2.885, 8.563, 4.841], [7.062, 6.024, 8.176], [8.268, 8.532, 6.115], [8.868, 3.064, 6.806], [3.634, 1.034, 9.461], [9.836, 9.847, 8.727], [0.948, 1.67, 4.945], [2.743, 5.823, 8.144], [3.009, 3.557, 0.882], [7.851, 5.496, 2.052], [0.691, 8.262, 2.293]], "N": [[2.241, 6.898, 6.272], [3.007, 1.975, 4.932], [2.288, 1.709, 1.121], [7.475, 4.762, 6.394], [2.649, 1.785, 7.759], [9.261, 1.782, 1.633], [1.367, 0.322, 3.237], [5.342, 9.461, 8.994], [8.063, 9.175, 9.533], [3.971, 2.948, 2.751], [9.775, 2.331, 8.638], [4.243, 5.081, 6.741], [4.417, 9.477, 3.628], [6.512, 8.618, 1.813], [9.341, 6.642, 5.682], [3.041, 5.146, 4.178]], "O": [[3.712, 9.616, 6.36], [6.742, 7.848, 7.409], [4.454, 6.831, 2.279], [6.226, 4.104, 1.691], [7.319, 2.344, 0.083], [5.744, 3.865, 4.524], [8.989, 7.192, 1.616], [0.23, 8.772, 7.04], [6.994, 6.468, 4.037], [0.72, 9.405, 0.703], [4.558, 7.274, 5.147], [6.193, 4.274, 8.609], [6.654, 1.917, 3.093], [8.77, 4.753, 3.843], [4.667, 2.659, 0.117], [5.219, 2.034, 6.521], [0.7, 6.482, 8.365], [2.057, 7.385, 3.295], [4.001, 7.068, 9.024], [8.992, 4.349, 0.669], [2.004, 4.166, 9.022], [6.901, 6.653, 0.198], [1.229, 3.359, 3.73], [8.842, 1.977, 5.135], [2.285, 5.404, 1.493], [3.605, 9.375, 1.184], [0.931, 3.647, 6.557], [7.126, 9.121, 4.606], [7.482, 0.412, 7.102]], "Si": [[2.989, 6.194, 2.723], [8.973, 2.755, 0.242], [3.532, 6.056, 5.562], [5.636, 3.188, 3.032], [6.059, 3.397, 0.113], [2.864, 3.413, 3.995], [0.648, 7.183, 6.873], [0.887, 0.924, 1.583], [1.456, 2.962, 8.005], [8.065, 5.696, 5.033], [6.901, 9.316, 8.296], [7.76, 7.929, 0.786], [3.61, 1.387, 6.427]], "Ta": [[4.817, 8.16, 0.524], [5.681, 3.929, 6.478], [3.214, 0.912, 2.809], [5.817, 8.167, 3.658]]}}, "run_times": ["a learned potential's quench at 7 K/ps in LAMMPS, 4 melts to a run, 4 runs (399 atoms): 3,390 to 5,241 s each on 4 vCPUs (AMD EPYC, Intel Xeon).", "a learned potential's quench of 6 small cells in LAMMPS (79 atoms): 230 s on 4 vCPUs (AMD EPYC).", "r²SCAN relaxation, 5 runs (79 to 83 atoms): 44 to 113 s each on 16 vCPUs (AMD EPYC, Intel Xeon).", "r²SCAN single point, 5 runs (79 to 83 atoms): 7 to 19 s each on 16 vCPUs (AMD EPYC, Intel Xeon).", "HSE06 single point, 5 runs (79 to 83 atoms): 19 to 26 s each on 16 vCPUs (AMD EPYC, Intel Xeon)."]}